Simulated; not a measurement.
{"subject": "a clean grain boundary", "material": "HfN (rock salt)", "boundary": "Σ59 (7-13)[11-2] symmetric tilt boundary", "method": "Plane-wave PAW DFT in our DFT code, at 0 K, without vibrations or spin–orbit coupling. The cell is a periodic bicrystal of 84 atoms, with two equivalent boundaries about 13 Å apart. r²SCAN relaxed its atoms (to 0.01 eV/Å, from a shaken start in place of the program's test for saddles) and its third vector, with the other two held at r²SCAN's bulk lattice. The boundary's energy is the bicrystal's excess over the perfect crystal, on the same k-points in the plane. The work of separation is the energy to part one boundary into two faces in 2 times its repeat, so it has no plastic work and no larger reconstruction. The faces are as the cut leaves them, and may keep part of the boundary. They may also be rough, or rebuild within that repeat as they relax. r²SCAN relaxed the faces on a coarser mesh, and their energy is on one as fine as the bicrystal's. Wherever its k-points in the plane aren't the bicrystal's, the work counts from a further single point of the bicrystal on them. The values in PBEsol and RPBE are single points on r²SCAN's structures, scaled evenly to each method's own bulk volume. The bicrystal's mesh has 84 k-points, a Gaussian smearing of 0.15 eV is extrapolated to none, and the smooth cutoff's middle is 510 eV in r²SCAN, 480 eV in PBEsol and 480 eV in RPBE. The search for lower electronic states was on for these energies.", "search": "Potentials only proposed the structures. 507 trials, many with annealing, varied the grains' slide and the boundary's number of atoms, in repeats of up to 2 coincidence cells, at the crystal's own composition. Most ran on the learned potential NEP89, and the learned potential PET-MAD ranked the best. The first two searches, which were independent, ended on the same energy. r²SCAN relaxed 6 candidates, and this is the lowest that ended soundly, or the simplest within 0.003 J/m² plus 0.7% of it. The cut is the weakest that the potential found in 652 trials, in the boundary's own repeat and a larger one. It tried flat and wavy cuts, and others from annealing which side each atom goes to, on a fitted count of broken bonds.", "lab_check": "Our energies of conducting compounds' boundaries have no lab check, as we found no usable measurement.", "our_tests": "These are of samples from all our crystals. Of 62 boundaries searched again, about three times as long and from other seeds, 4 fell by 3 to 5% in energy and no other by over 1%. In 30, grains 1.7 times as thick changed the energy by 1.3% on average (at most 6.5%), and the excess volume by 0.03 Å (10% of its mean). Relaxing 13 again, with no symmetry and the program's own tolerances and test for saddles, left 12 within 0.5%, while one grain of the other transformed. On six, VASP's r²SCAN was within 3% of our DFT code's in the work of separation, and in the energy within 4%, or 0.003 J/m² for a twin of 0.02.", "doubts": ["Its work of separation is an upper bound, as a larger repeat or a further search may find a weaker cut."], "geometry": {"relation": "The upper grain is the lower one turned by 180° about the boundary's normal.", "disorientation_deg": 46.0, "lower_grain's_directions": {"x": "[11-2]", "y": "[-1 17 8]"}, "r²SCAN_lattice_constants_A": [4.525, 4.525, 4.525], "in_series": ["symmetric tilt about [11-2], at 85.1° (the tilt angle, which is 0° on (1-10))"]}, "boundary_energy_J_m2": {"r²SCAN": 1.984, "PBEsol": 2.284, "RPBE": 1.72}, "work_of_separation_J_m2": {"r²SCAN": 2.39, "PBEsol": 2.5, "RPBE": 1.76}, "agreement": "The methods agree on the sign of the boundary's energy, and span 28% of r²SCAN's value. The methods agree on the sign of the work of separation, and span 31% of r²SCAN's value.", "r²SCAN_plain_faces": {"about": "r²SCAN relaxed the perfect crystal's slab, 14 Å thick or more and in its smallest repeat, at the flat cut on this plane that the potential found weakest. Where the grains' planes differ, it's the mean of their two slabs. The work to those faces is the work of that cleaving less the boundary's energy.", "work_of_cleaving_the_perfect_crystal_J_m2": 4.47, "work_of_separation_to_those_faces_J_m2": 2.49}, "r²SCAN_form": {"about": "A bond joins unlike atoms within 2.83 Å, so any between like atoms go uncounted. An atom is disturbed if its nearest shells, of twelve or more atoms, lie, as a root mean square, over a tenth of the shortest bond from their places in either grain. A hole's radius is the distance from its middle to the nearest nucleus. Counts are for one boundary.", "excess_volume_A3_per_A2": 0.75, "repeat_in_coincidence_cells": 1, "repeat's_area_A2": 39.3, "the_boundary's_plane_is": "no mirror or glide plane", "disturbed_atoms_per_nm2": 50.9, "net_bonds_missing_per_nm2": 17.8, "bonds_cut_in_separation_per_nm2": 16.5, "shortest_distances_A": {"bicrystal": {"Hf–Hf": 2.93, "Hf–N": 2.11, "N–N": 2.81}, "bulk": {"Hf–Hf": 3.2, "Hf–N": 2.26, "N–N": 3.2}}, "roomiest_hole's_radius_A": {"bicrystal": 2.31, "bulk": 1.96}}, "r²SCAN_sites": {"about": "The 12 most disturbed of the boundary's unlike sites, and then the bulk's.", "columns": ["element", "height_over_the_boundary_A", "in_each_repeat", "bonds", "shortest_bond_A", "mean_bond_A", "voronoi_volume_A3", "bader_charge_e"], "rows": [["Hf", 0.64, 1, 4, 2.16, 2.2, 14.6, 1.48], ["N", -0.72, 1, 4, 2.11, 2.15, 13.8, -1.82], ["N", 0.69, 1, 5, 2.19, 2.25, 14.0, -1.92], ["Hf", -0.81, 1, 5, 2.16, 2.32, 14.7, 1.72], ["N", -1.12, 1, 5, 2.21, 2.25, 14.0, -1.94], ["Hf", 0.81, 1, 5, 2.13, 2.28, 14.1, 2.04], ["Hf", -1.2, 1, 6, 2.2, 2.29, 12.3, 2.27], ["N", 1.33, 1, 6, 2.16, 2.33, 12.8, -1.98], ["N", 2.04, 1, 5, 2.18, 2.22, 12.7, -1.89], ["Hf", -2.21, 1, 5, 2.16, 2.24, 13.3, 1.63], ["Hf", 1.69, 1, 5, 2.18, 2.26, 13.8, 1.98], ["N", -1.8, 1, 5, 2.2, 2.24, 13.0, -1.92], ["Hf", "bulk", null, 6, 2.26, 2.26, 11.6, 2.02], ["N", "bulk", null, 6, 2.26, 2.26, 11.6, -2.02]]}, "r²SCAN_other_forms": [{"repeat_in_coincidence_cells": 2, "boundary_energy_J_m2": 2.019, "excess_volume_A3_per_A2": 0.79}, {"repeat_in_coincidence_cells": 2, "boundary_energy_J_m2": 2.036, "excess_volume_A3_per_A2": 0.84}], "r²SCAN_structure": {"about": "The relaxed bicrystal, in Cartesian Å. One boundary lies at z = 13.12, and the other at about 0.", "cell": [[5.542, 0.0, 0.0], [0.924, 7.095, 0.0], [0.0, 0.0, 26.243]], "atoms": ["Hf 1.44 4.62 0.64", "N 0.69 2.56 0.69", "Hf 5.17 0.63 0.81", "N 5.20 5.63 1.33", "Hf 4.39 3.52 1.69", "N 3.52 1.48 2.04", "Hf 3.47 6.55 2.27", "N 2.52 4.48 2.53", "Hf 1.66 2.41 2.76", "N 0.68 0.43 3.08", "Hf 6.24 5.49 3.42", "N 5.30 3.41 3.66", "Hf 4.42 1.35 4.02", "N 4.38 6.42 4.31", "Hf 3.43 4.37 4.57", "N 2.54 2.33 4.88", "Hf 1.62 0.30 5.20", "N 1.61 5.33 5.49", "Hf 0.67 3.29 5.75", "N 5.31 1.24 6.08", "Hf 5.32 6.29 6.36", "N 4.38 4.26 6.64", "Hf 3.49 2.21 6.98", "N 2.56 0.14 7.24", "Hf 2.54 5.20 7.52", "N 1.63 3.18 7.85", "Hf 0.72 1.13 8.11", "N 6.26 6.16 8.43", "Hf 5.31 4.12 8.71", "N 4.37 2.10 9.01", "Hf 3.46 0.03 9.31", "N 3.50 5.08 9.65", "Hf 2.59 3.08 10.03", "N 1.69 0.99 10.23", "Hf 1.65 6.02 10.58", "N 0.69 4.04 10.70", "Hf 5.39 1.90 10.91", "N 5.34 6.96 11.32", "Hf 4.55 4.92 11.93", "N 3.64 2.90 12.00", "Hf 2.72 0.88 12.31", "N 2.71 6.03 12.40", "Hf 5.02 2.48 13.76", "N 5.78 4.53 13.81", "Hf 1.29 6.47 13.93", "N 1.26 1.47 14.45", "Hf 2.08 3.58 14.81", "N 2.95 5.62 15.16", "Hf 3.00 0.54 15.39", "N 3.95 2.61 15.65", "Hf 4.81 4.68 15.88", "N 5.79 6.67 16.20", "Hf 0.23 1.61 16.55", "N 1.16 3.69 16.78", "Hf 2.05 5.74 17.14", "N 2.09 0.68 17.43", "Hf 3.04 2.73 17.69", "N 3.92 4.77 18.01", "Hf 4.85 6.79 18.33", "N 4.85 1.76 18.61", "Hf 5.80 3.81 18.87", "N 1.15 5.85 19.20", "Hf 1.14 0.80 19.48", "N 2.08 2.84 19.76", "Hf 2.98 4.89 20.11", "N 3.91 6.95 20.36", "Hf 3.93 1.90 20.64", "N 4.83 3.92 20.97", "Hf 5.74 5.96 21.23", "N 0.20 0.93 21.55", "Hf 1.16 2.98 21.83", "N 2.09 4.99 22.13", "Hf 3.01 7.06 22.43", "N 2.97 2.01 22.77", "Hf 3.88 4.02 23.15", "N 4.77 6.11 23.35", "Hf 4.82 1.08 23.70", "N 5.78 3.06 23.82", "Hf 1.07 5.19 24.03", "N 1.13 0.14 24.44", "Hf 1.92 2.17 25.05", "N 2.82 4.19 25.12", "Hf 3.74 6.21 25.44", "N 3.76 1.06 25.52"]}, "notes_on_the_results": {"doubts": ["In r²SCAN, PBEsol and RPBE the cleaved cell is spin-polarised."]}, "run_times": ["search for the boundary's low forms, on the learned potential NEP89 (in LAMMPS) and the learned potential PET-MAD, 2 runs: 360 to 423 s each on 16 vCPUs (AMD EPYC, Intel Xeon).", "r²SCAN relaxation of the bulk, in our DFT code (2 atoms): 20 s on 16 vCPUs (AMD EPYC).", "r²SCAN relaxation of one form of the boundary, with single points of it and of the perfect crystal, in our DFT code, 5 runs (84 to 168 atoms): 33 to 58 s each on one H100.", "r²SCAN relaxation of one form of the boundary, with single points of it and of the perfect crystal, in our DFT code (176 atoms): 2,205 s on 32 vCPUs (AMD EPYC).", "r²SCAN single points of the bicrystal and the perfect crystal, in our DFT code, 3 runs (84 to 176 atoms): 70 to 150 s each on one H100.", "search for the weakest cut, on the learned potential PET-MAD, 2 runs (84 to 168 atoms): 104 to 179 s each on 16 vCPUs (AMD EPYC).", "r²SCAN relaxation and single point of the cleaved cell, in our DFT code, 4 runs (48 to 168 atoms): 108 to 621 s each on one H100.", "search for the weakest cut, by annealing on broken bonds and then on the learned potential PET-MAD, 2 runs (84 to 168 atoms): 163 to 360 s each on 16 vCPUs (AMD EPYC).", "r²SCAN single point of the bicrystal, on the k-points of its wider cleaved cell, in our DFT code (84 atoms): 36 s on one H100.", "PBEsol relaxation of the bulk, in our DFT code (2 atoms): 17 s on 16 vCPUs (AMD EPYC).", "PBEsol single points of the bicrystal and the perfect crystal, in our DFT code (84 atoms): 34 s on one H100.", "PBEsol single point of the cleaved cell, in our DFT code (168 atoms): 148 s on one H100.", "PBEsol single point of the bicrystal, on the k-points of its wider cleaved cell, in our DFT code (84 atoms): 27 s on one H100.", "RPBE relaxation of the bulk, in our DFT code (2 atoms): 18 s on 16 vCPUs (AMD EPYC).", "RPBE single points of the bicrystal and the perfect crystal, in our DFT code (84 atoms): 47 s on one H100.", "RPBE single point of the cleaved cell, in our DFT code (168 atoms): 130 s on one H100.", "RPBE single point of the bicrystal, on the k-points of its wider cleaved cell, in our DFT code (84 atoms): 22 s on one H100.", "search for the perfect crystal's weakest flat cut, on the learned potential PET-MAD (48 atoms): 36 s on 8 vCPUs (AMD EPYC)."]}